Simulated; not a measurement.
{"formula": "Li2ZnAt4", "space_group": "I-42m", "property": "relaxed structure and formation energy", "method": {"name": "r²SCAN+rVV10", "program": "our DFT code", "known_error": "On compounds with a large volume per atom in our tests, it missed measured formation enthalpies by 0.06 eV per atom and volumes by 1.7% on average."}, "notes": ["A learned potential took the relaxation's first steps, and DFT finished it. No distortion of lower symmetry was looked for, except any that an order of spins or orbitals brings, so the crystal may be unstable against one.", "The values with spin–orbit coupling rest on a further run, with no atom moved. All the others leave it out. In our tests on six compounds, our DFT code and VASP differed by 0.01 eV per atom on average in the coupling's effect on the formation energy.", "The hull is built from a list of measured and predicted phases of these elements, in the same method. Most of those were relaxed by a learned potential and then loosely by DFT, which in a few left the potential's cell as it was.", "Nearly all the compounds of At from which the hull is built are copies of like elements' compounds, so a missing competing phase is likelier than usual.", "Spin–orbit coupling, left out unless a result names it, is strong in At. In our r²SCAN tests it raised four astatides' formation energies by 0.2 eV per At atom, lowered KAtF₄'s by as much, and narrowed the astatides' gaps by up to 0.9 eV.", "Astatine has no stable isotope, so this crystal is radioactive.", "The gap in r²SCAN+rVV10 is typically 20 to 30% too narrow, by our tests.", "With spin–orbit coupling a gap in r²SCAN+rVV10 is usually too narrow, so it needn't be nearer the real one than the gap without."], "structure": {"cell": {"a": 6.479, "c": 12.403}, "sites": [["Li", "4d", 0, 0.5, 0.25], ["Zn", "2a", 0, 0, 0], ["At", "8i", 0.2514, 0.2514, 0.1163]], "relaxed_in": "r²SCAN+rVV10", "before_relaxation": {"source": "a guess, made by putting other elements into another crystal's structure, with its cell estimated from like compounds, by learned potentials and a fit to DFT's volumes", "space_group": "I-42m", "cell": {"a": 6.619, "c": 12.092}, "sites": [["Li", "4d", 0, 0.5, 0.25], ["Zn", "2a", 0, 0, 0], ["At", "8i", 0.2498, 0.2498, 0.1143]]}}, "values": {"formation_energy_eV_per_atom": -0.839, "energy_above_hull_meV_per_atom": 14, "band_gap_eV": 2.82, "gap_is_direct": true, "least_direct_gap_eV": 2.82, "density_g_per_cm3": 5.86, "volume_Å3_per_atom": 37.19, "magnetic_order": "none", "formation_energy_with_spin_orbit_eV_per_atom": -0.721, "band_gap_with_spin_orbit_eV": 1.94, "least_direct_gap_with_spin_orbit_eV": 1.94, "dimensions_of_bonding": 3, "is_polar": false, "nearest_neighbours_Å": {"Zn–At": 2.72, "Li–At": 2.83}, "neighbours": {"Li": "4 At at 2.83 Å [LiAt₄ tetrahedron]", "Zn": "4 At at 2.72 Å [ZnAt₄ tetrahedron, angles 106 to 116°]", "At": "1 Zn at 2.72 Å and 2 Li at 2.83 Å"}, "lowest_mixture_of_other_formulas": [{"formula": "LiAt", "space_group": "P6_3/mmc", "share_of_atoms": 0.571, "formation_energy_eV_per_atom": -1.147, "structure_is_by_analogy": true}, {"formula": "ZnAt2", "space_group": "I4_1/acd", "share_of_atoms": 0.429, "formation_energy_eV_per_atom": -0.46, "structure_is_by_analogy": true}], "energy_above_that_mixture_meV_per_atom": 14}, "notes_on_the_results": {"notes": ["The formation energy is relative to bcc Li, hcp Zn and solid At₂ (a calculated form, as the solid has never been made).", "Another structure of this formula, one built by analogy with a form of Li₂ZnI₄, in space group Pnma, lies 10 meV per atom below the crystal. That structure has a formation energy of −0.848 eV per atom and 34.3 Å³ per atom, and is listed with 28 atoms in its primitive cell. On its own mesh of k-points, that structure's gap is 2.7 eV in r²SCAN+rVV10.", "The relaxed crystal is itself among the listed phases, one built by analogy with a form of Li₂ZnI₄.", "No moments survive from a start with parallel spins.", "The band gap is direct, at Γ."]}, "run_times": {"relaxation_and_ground_state": ["The learned potential PET-MAD, first guess at the structure, which DFT may not use (7 atoms): 11 s on 4 vCPUs (Intel Xeon).", "Our DFT code, r²SCAN+rVV10 single point, 2 runs (7 atoms): 25 s (3×3×3 k-mesh) and 85 s (32 k-points, spin-polarised) on 4 vCPUs (Intel Xeon).", "Our DFT code, r²SCAN+rVV10 relaxation (7 atoms, 32 k-points, 23 steps): 11 min on 4 vCPUs (Intel Xeon).", "Our DFT code, r²SCAN+rVV10 relaxation (7 atoms, 147 k-points, 6 steps): 50 s on 16 vCPUs (Intel Xeon).", "Our DFT code, r²SCAN+rVV10 single point with band energies, 2 runs (7 atoms, 32 k-points): 28 s (bands at 3 k-points) and 45 s (bands at 39 k-points) on 4 vCPUs (Intel Xeon).", "Our DFT code, r²SCAN+rVV10+SOC single point with band energies (7 atoms, 3×3×3 k-mesh, bands at 9 k-points): 93 s on 4 vCPUs (Intel Xeon).", "Our DFT code, r²SCAN+rVV10+SOC single point with band energies (7 atoms, 3×3×3 k-mesh, with a search for the band edges over many further k-points): 2.2 min on 16 vCPUs (Intel Xeon).", "Together these used 1.9 vCPU-hours."]}}